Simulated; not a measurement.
{"formula": "Ce2OsN3", "space_group": "Immm", "property": "orbital make-up of the electronic states", "method": {"name": "r²SCAN, with Löwdin's projections of the states", "program": "our DFT code", "known_error": "In our tests on 61 crystals, our DFT code and VASP agreed within 0.05 eV on a centre and 1 point on a share nine times in ten, but another choice of orbitals often changes a share by 10 to 60% of itself, and typically moves a centre by 0.1 eV, or by 0.3 for an early metal's d and 0.7 for a metal's p."}, "notes": ["Our DFT code projects the states on free atoms' orbitals, made orthogonal by Löwdin's method, and our own script averages over energy, so counts and shares are approximate.", "A shell's centre is the mean energy of the middle 80% of its filled states, over all its element's atoms, and its marks are the means around their 10% and 90% points. Its count includes its share of the bonds, so a formally empty shell has one too.", "What a shell has below the lowest energy that is counted, as in the 2s bands of N, O and F, is left out, so its count can be short.", "Energies are from the Fermi level, and states are counted down to −12 eV. A shell may have gaps between its marks, so its centre is a mean and needn't be a level. Weight in a distant band can pull a mark far out, and the centre too.", "Densities of states are of both spins, and are converged to about 5%, except beside narrow peaks and in dips. Those at the Fermi level are averaged over about 0.1 eV, so beside a steep edge they take in its tail.", "The rest of the states lies in shells that aren't named, such as most elements' outer s, or in no orbital, as between the atoms. Most metals' empty p shells aren't projected on, so their neighbours' counts and shares take in part of that weight.", "The d shell of Ce is wide enough to take in part of the neighbours' states, so its weight in the filled states and at the Fermi level can be too high.", "These states are calculated without spin–orbit coupling, which would split Ce 4f and Os 5d.", "The remaining notes are on the crystal's structure and ground state.", "r²SCAN leaves the 4f electron of trivalent Ce at the Fermi level, which can make an insulator a metal. A partly filled 4f shell has several states in r²SCAN, and a calculation can end in one that is up to 0.1 eV per atom above the lowest."], "values": {"filled_shells": {"Ce 5d": {"electrons_per_atom": 1.7, "centre_eV": -3.63, "lower_mark_eV": -5.9, "upper_mark_eV": -1.0}, "Ce 4f": {"electrons_per_atom": 1.0, "centre_eV": -1.46, "lower_mark_eV": -4.0, "upper_mark_eV": -0.1}, "Os 5d": {"electrons_per_atom": 6.1, "centre_eV": -3.37, "lower_mark_eV": -6.6, "upper_mark_eV": -0.7}, "N 2p": {"electrons_per_atom": 3.9, "centre_eV": -4.13, "lower_mark_eV": -6.6, "upper_mark_eV": -2.0}}, "states_at_the_fermi_level_per_eV_per_atom": 0.59, "mean_states_per_eV_per_atom_in_ranges_from_the_fermi_level": {"−1.5 to 0 eV": 0.51, "−0.3 to 0 eV": 0.43, "0 to 0.3 eV": 1.81, "0 to 1.5 eV": 3.1}, "shares_at_the_fermi_level_percent": {"Ce 4f": 68, "Os 5d": 14, "Ce 5d": 11, "N 2p": 6, "the rest": 2}, "states_at_the_fermi_level_per_eV_per_atom_of_its_element": {"Ce 5d": 0.19, "Ce 4f": 1.21, "Os 5d": 0.5, "N 2p": 0.069}}, "structure": {"cell": {"a": 3.524, "b": 3.797, "c": 12.604}, "sites": [["Ce", "4i", 0, 0, 0.3511], ["Os", "2a", 0, 0, 0], ["N", "2d", 0.5, 0, 0.5], ["N", "4i", 0, 0, 0.1687]], "relaxed_in": "r²SCAN", "starting_structure": "a guess, made by putting other elements into another crystal's structure, and relaxing or resizing it with learned potentials"}, "ground_state": {"method": "r²SCAN", "program": "our DFT code", "energy_above_hull_meV_per_atom": 0, "magnetic_order": "none"}, "notes_on_the_results": {"notes": ["Within 1.5 eV of the Fermi level the density of states, per eV and atom and averaged over about 0.1 eV, is highest (8.28) at +0.60 eV. It stays above half of that from +0.38 to +0.78 eV. Within 1.5 eV of the Fermi level it is lowest (0.30) at −0.50 eV."]}, "run_times": {"this_property": ["Our DFT code, r²SCAN single point with density of states (6 atoms, 11×11×11 k-mesh, 19×19×19 k-mesh for the density of states): 34 s on 16 vCPUs (Intel Xeon)."]}}